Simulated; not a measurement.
{"series": "Local modes of P_Si–v_Si in hafnon, HfSiO₄, by charge", "what_changes": "the charge", "about": "These values are gathered from the members' own records, and the series may have further members that aren't given here. A pair of members is compared in the methods that have both. The methods disagree on it if two put it in opposite orders, each by more than any stated margin, and it's otherwise too close to tell if one is within that margin. Signs are counted likewise. A percentage is null where the mean size is within the margin. Agreement between methods doesn't show that they're right.", "quantities": [{"quantity": "the harmonic wavenumber of the highest local vibrational mode of the defect's light atoms and their neighbours, in cm⁻¹", "methods_and_checks": ["Plane-wave PAW DFT in VASP, by finite displacements, in cells of 64 to 224 sites. Each method relaxes the defect itself, on one fixed lattice. A mode counts as local only outside the host's phonon bands, so a defect with none may still vibrate faster than one whose mode lies in a gap between them. Another method's value is for the mode that is highest in r²SCAN, though it may not be that method's own highest. It's r²SCAN's value times their ratio, which may be from a smaller cell or fewer k-points. A small v is a vacancy. For modes of heavier atoms, r²SCAN passed a check against 45 measured lines in semiconductors, with none in an oxide. It found no mode for one. Its harmonic values of the rest were 2.0% off on average and 9% at worst, and its changes between defects in one host were 8% off, with the right sign in 269 of the 270 that were over 3%. HSE06 was about 2% off, and PBEsol and RPBE 3 to 4% too low."], "members": [{"member": "-3", "note": "In r²SCAN it lies 3% above the host's phonon bands, but so near them that the longest longitudinal optical waves, which the cell lacks, may reach it. The light atom with the largest share is P (32%), which is nearest to O at 1.53 Å and O at 1.53 Å. Its form may be metastable in r²SCAN.", "r²SCAN": 1155.0, "HSE06": 1166.0, "PBEsol": 1134.0, "RPBE": 1142.0}, {"member": "0", "note": "In r²SCAN it lies 4% above the host's phonon bands, but so near them that the longest longitudinal optical waves, which the cell lacks, may reach it. The light atom with the largest share is O (48%), which is nearest to O at 1.33 Å and Hf at 2.17 Å.", "r²SCAN": 1158.0, "HSE06": 1261.0, "PBEsol": 1156.0, "RPBE": 1134.0}], "agreement": {"margin": 10.0, "all methods": {"on_each_member's_sign": {"agree": 2, "disagree": 0}, "on_each_pair's_order": {"agree": 0, "disagree": 0, "too_close_to_tell": 1}}, "HSE06 against r²SCAN": {"on_each_member's_sign": {"agree": 2, "disagree": 0}, "on_each_pair's_order": {"agree": 0, "disagree": 0, "too_close_to_tell": 1}, "mean_difference": 57.0, "mean_absolute_difference_as_percent_of_the_mean_size": 4.9, "mean_absolute_difference_in_changes_between_members_as_percent_of_their_mean_size": null}, "PBEsol against r²SCAN": {"on_each_member's_sign": {"agree": 2, "disagree": 0}, "on_each_pair's_order": {"agree": 0, "disagree": 0, "too_close_to_tell": 1}, "mean_difference": -11.5, "mean_absolute_difference_as_percent_of_the_mean_size": 1.0, "mean_absolute_difference_in_changes_between_members_as_percent_of_their_mean_size": null}, "RPBE against r²SCAN": {"on_each_member's_sign": {"agree": 2, "disagree": 0}, "on_each_pair's_order": {"agree": 0, "disagree": 0, "too_close_to_tell": 1}, "mean_difference": -18.5, "mean_absolute_difference_as_percent_of_the_mean_size": 1.6, "mean_absolute_difference_in_changes_between_members_as_percent_of_their_mean_size": null}}}]}